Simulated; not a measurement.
{"material": "R-3m GeSb₂Te₄(0001) on Fd-3m Si(111)", "family": "junctions of semiconductors and insulators", "design": {"substrate": "Si", "film": "GeSb2Te4", "fit": 1}, "method": "One abrupt interface between two stoichiometric slabs in vacuum, at 0 K, with the film strained to the substrate. Indices are on the axes of each space group's standard setting. Each crystal was relaxed beforehand in r²SCAN+rVV10 in VASP. The learned potential PET-MAD ranked its faces and endings, and with D3 chose the arrangement, and but for magnetic metals and some other magnets set the film's thinning and inner displacements and each slab's far face, which DFT holds as they are. r²SCAN+rVV10 in our DFT code (PAW, 480 eV, dipole correction) relaxed up to 6 Å on each side of the interface, and the same atoms of each slab alone, for up to three pairs of endings. The values are those of the pair with the highest work of separation less the cost of its two cuts, which is the potential's less what the bare slabs gain in DFT. A bare slab of diamond, Si, Ge or SiC is then run again, as a single point, from parallel and opposed spins on its atoms that lack a fourth neighbour. If that lowers it by over 0.02 J/m², the joined cell is run from the same start. A cell that spin lowers by over 0.005 J/m², and leaves with a force of over 0.3 eV/Å, is relaxed again with it, and each cell's lowest state counts. That is done for the first pair of endings, and for any other that trails it by less than the first's bare slabs gain plus 0.15 J/m², and their ranking then counts each joined cell's gain too. Band edges are those of the unstrained bulk crystals in HSE06, plus any spin–orbit shift, lined up by the atoms' potentials in each slab's middle, and followed to the interface along any field there. The spin–orbit shifts of GeSb₂Te₄ are HSE06's own, on that build. They're how far the whole zone's edges move, against the mean potential, when the coupling is turned on.", "check_against_measurements": {"summary": "The valence offsets were compared with published measurements on 103 pairs, whatever face was measured, and the conduction offsets on 40, many of them derived from measured gaps. They were 0.91 and 0.93 eV off (root mean square). Half of the valence offsets were within 0.38 eV, but 19 missed by over 1 eV, and the worst by 3.9 eV. Sorted afterwards, those with a face that is said to be made neutral by a partly filled plane, or with a warning of a field, did no better than predicting no change, and those with a gap of over 6 eV were about 1.2 eV off. The work and the dipole are unchecked. About a fifth of the library was added after this comparison: most of its magnets, ordered alloys and semimetals, every crystal of over 24 atoms, and those with Pr, Nd or a noble gas.", "properties": {"valence offset": {"bar": "missed, with a mean error in a change of 0.92 eV, against a bar of 0.35 and 1.76 for predicting no change", "least_change_taken_as_resolved": "0.95 eV"}, "conduction offset": {"bar": "missed, with a mean error in a change of 0.70 eV, against a bar of 0.35 and 1.42 for predicting no change", "least_change_taken_as_resolved": "0.95 eV"}}}, "known_limit": "Our DFT code often warns that a k-mesh, which is shifted off Γ, lacks the crystal's symmetry. For 107 bulk crystals with that warning, the HSE06 gaps were within 0.1 eV of VASP's. Its effect on the slabs is untested.", "warnings": ["GeSb₂Te₄ is a small ordered cell, which stands for a crystal whose mixed atoms are usually disordered. Its gap and band edges may differ from a random one's by a few tenths of an eV.", "Nothing tests how far the two crystals would react in time, or whether this interface could be grown. Other faces, endings or oxygen contents can give very different values."], "caution": "Some of these results are doubtful; see the notes after them.", "substrate": {"formula": "Si", "space_group": "Fd-3m", "lattice_lengths_A": [5.431, 5.431, 5.431], "face": "(111)", "cells_in_the_ending": 1, "outer_planes_before_relaxing": "Si, Si at 0.8 Å", "hse06_gap_eV": 1.12, "r2scan_rvv10_gap_without_spin_orbit_coupling_eV": 0.72, "spin_orbit_coupling_included": false, "bare_ionisation_energy_eV": 5.17, "bare_electron_affinity_eV": 4.06}, "film": {"formula": "GeSb2Te4", "space_group": "R-3m", "lattice_lengths_A": [4.26, 4.26, 41.25], "face": "(0001)", "cells_in_the_ending": 1, "outer_planes_before_relaxing": "Te, Sb at 1.7 Å", "on_the_relaxed_bare_face": "each element's outermost atom lies at a depth of 0.0 Å for Te, 1.6 Å for Sb and 5.2 Å for Ge", "note": "The lattice lengths are the unstrained crystal's, and the bare levels the strained film's.", "hse06_gap_eV": 0.12, "r2scan_rvv10_gap_without_spin_orbit_coupling_eV": 0.31, "spin_orbit_coupling_included": true, "bare_ionisation_energy_eV": 4.74, "bare_electron_affinity_eV": 4.61}, "fit": "3 cells of GeSb₂Te₄(0001) on 4 of Si(111), with [1-100] along [10-1], in 51.1 Å² and 110 atoms; the film is strained by +4.1% and +4.1% in the plane and −5.1% along its normal", "values": {"valence_offset_eV": 0.59, "conduction_offset_eV": -0.4, "work_of_separation_J_per_m2": 0.79, "shortest_distance_across_A": 2.66, "interface_dipole_eV": 0.16, "alignment": "straddling (type I), with the lower conduction edge in GeSb₂Te₄ and the higher valence edge in GeSb₂Te₄"}, "standard_errors": {}, "definitions": {"valence_offset_eV": "The film's valence edge less the substrate's.", "conduction_offset_eV": "The film's conduction edge less the substrate's.", "work_of_separation_J_per_m2": "The energy to part the interface into two relaxed slabs, with the film still strained.", "shortest_distance_across_A": "The shortest distance between an atom of the substrate and one of the film.", "interface_dipole_eV": "How far joining raises the film's levels against the substrate's, from where a common vacuum level puts them."}, "search": ["the learned potential PET-MAD, with D3's dispersion, relaxed 32 placings, and has a work of separation of 0.94 J/m² for this one", "Si ends, before relaxing and in one cell of its face, in Si, Si at 0.8 Å", "GeSb₂Te₄ ends, before relaxing and in one cell of its face, in Te, Sb at 1.7 Å", "the far face of Si, away from the interface, is capped with hydrogen, which the count of atoms includes"], "other_endings": [], "bonding": "shortest distance across 2.66 Å (Te–Si, the film's atom first); contacts within 1.17 times their covalent radii and 0.7 Å of both atoms' shortest: Te–Si 5.9 per nm² at 2.66 Å", "structure": {"cell_A": [[7.681, 0.0, 0.0], [-3.84, 6.652, 0.0], [0.0, 0.0, 64.0]], "symbols": "Si Si Si Si Si Si Si Si Si Si Si Si Si Si Si Si H Si Si Si Si Si Si Si Si Si Si Si Si Si Si Si Si H Si Si Si Si Si Si Si Si Si Si Si Si Si Si Si Si H Si Si Si Si Si Si Si Si Si Si Si Si Si Si Si Si H Te Sb Te Ge Te Sb Te Te Sb Te Ge Te Sb Te Te Sb Te Ge Te Sb Te Te Sb Te Ge Te Sb Te Te Sb Te Ge Te Sb Te Te Sb Te Ge Te Sb Te", "substrate_atoms": 68, "positions_from_the_learned_potential_A": [[0.01, 0.0, 8.45], [1.93, 1.11, 9.2], [1.93, 1.11, 11.55], [0.01, 2.22, 12.33], [-0.0, 2.22, 14.68], [0.0, 0.0, 15.46], [0.0, 0.0, 17.82], [1.92, 1.11, 18.6], [1.92, 1.11, 20.95], [0.0, 2.22, 21.74], [0.0, 2.22, 24.09], [0.0, 0.0, 24.87], [3.82, 6.62, 27.22], [1.87, 1.11, 28.0], [1.83, 1.03, 30.36], [-0.04, 2.3, 31.08], [0.01, 0.01, 6.96], [-1.91, 3.33, 8.45], [0.01, 4.44, 9.2], [0.01, 4.44, 11.55], [-1.91, 5.55, 12.33], [-1.92, 5.54, 14.68], [-1.92, 3.33, 15.46], [-1.92, 3.33, 17.82], [-0.0, 4.43, 18.6], [-0.0, 4.43, 20.95], [-1.92, 5.54, 21.74], [-1.92, 5.54, 24.09], [-1.92, 3.33, 24.87], [-1.9, 3.32, 27.22], [0.01, 4.46, 28.0], [-0.05, 4.53, 30.36], [-1.94, 5.54, 31.36], [-1.91, 3.33, 6.96], [3.85, 0.0, 8.45], [5.77, 1.11, 9.2], [5.77, 1.11, 11.55], [3.85, 2.22, 12.33], [3.84, 2.22, 14.68], [3.84, 0.0, 15.46], [3.84, 0.0, 17.82], [5.76, 1.11, 18.6], [5.76, 1.11, 20.95], [3.84, 2.22, 21.74], [3.84, 2.22, 24.09], [3.84, 0.0, 24.87], [3.82, 0.02, 27.22], [5.75, 1.11, 28.01], [5.75, 1.11, 30.37], [3.76, 2.15, 31.08], [3.85, 0.01, 6.96], [1.93, 3.33, 8.45], [3.85, 4.44, 9.2], [3.85, 4.44, 11.55], [1.93, 5.55, 12.33], [1.92, 5.54, 14.68], [1.92, 3.33, 15.46], [1.92, 3.33, 17.82], [3.84, 4.43, 18.6], [3.84, 4.43, 20.95], [1.92, 5.54, 21.74], [1.92, 5.54, 24.09], [1.92, 3.33, 24.87], [1.91, 3.32, 27.22], [3.85, 4.39, 28.0], [3.93, 4.41, 30.36], [1.99, 5.52, 31.07], [1.93, 3.33, 6.96], [0.62, 1.1, 57.04], [-0.67, 3.33, 55.43], [1.9, 3.32, 53.49], [0.61, 1.11, 51.85], [-0.66, 3.32, 50.2], [5.74, 1.11, 48.28], [0.62, 1.1, 46.67], [-0.66, 3.32, 43.98], [1.89, 3.32, 42.37], [0.62, 1.1, 40.45], [-0.67, 3.33, 38.8], [5.74, 1.11, 36.99], [0.61, 1.1, 35.27], [-0.55, 3.12, 33.53], [4.46, 3.32, 57.04], [3.17, 5.54, 55.43], [-1.94, 5.54, 53.49], [4.45, 3.33, 51.85], [3.18, 5.54, 50.2], [1.9, 3.32, 48.28], [4.46, 3.32, 46.67], [3.18, 5.54, 43.98], [-1.95, 5.54, 42.37], [4.46, 3.32, 40.45], [3.17, 5.54, 38.8], [1.9, 3.33, 37.0], [4.47, 3.32, 35.27], [2.96, 5.55, 33.53], [0.62, 5.54, 57.04], [3.17, 1.11, 55.43], [5.74, 1.1, 53.49], [0.61, 5.54, 51.85], [3.18, 1.1, 50.2], [-1.94, 5.54, 48.28], [0.62, 5.53, 46.67], [3.18, 1.1, 43.98], [5.73, 1.11, 42.37], [0.62, 5.54, 40.45], [3.17, 1.11, 38.8], [-1.94, 5.54, 37.28], [0.62, 5.55, 35.27], [3.31, 1.3, 33.53]], "relaxed_positions_A": [[0.01, 0.0, 8.45], [1.93, 1.11, 9.2], [1.93, 1.11, 11.55], [0.01, 2.22, 12.33], [0.0, 2.22, 14.68], [0.0, 0.0, 15.46], [0.0, 0.0, 17.82], [1.92, 1.11, 18.6], [1.92, 1.11, 20.95], [0.0, 2.22, 21.74], [0.0, 2.22, 24.09], [0.0, 0.0, 24.87], [3.82, 6.62, 27.23], [1.86, 1.11, 28.01], [1.85, 1.02, 30.37], [-0.02, 2.31, 31.07], [0.01, 0.01, 6.96], [-1.91, 3.33, 8.45], [0.01, 4.44, 9.2], [0.01, 4.44, 11.55], [-1.91, 5.55, 12.33], [-1.92, 5.54, 14.68], [-1.92, 3.33, 15.46], [-1.92, 3.33, 17.82], [0.0, 4.43, 18.6], [0.0, 4.43, 20.95], [-1.92, 5.54, 21.74], [-1.92, 5.54, 24.09], [-1.92, 3.33, 24.87], [-1.88, 3.33, 27.23], [0.03, 4.48, 28.01], [-0.05, 4.54, 30.37], [-1.93, 5.54, 31.39], [-1.91, 3.33, 6.96], [3.85, 0.0, 8.45], [5.77, 1.11, 9.2], [5.77, 1.11, 11.55], [3.85, 2.22, 12.33], [3.84, 2.22, 14.68], [3.84, 0.0, 15.46], [3.84, 0.0, 17.82], [5.76, 1.11, 18.6], [5.76, 1.11, 20.95], [3.84, 2.22, 21.74], [3.84, 2.22, 24.09], [3.84, 0.0, 24.87], [3.81, 0.03, 27.23], [5.76, 1.11, 28.02], [5.75, 1.11, 30.39], [3.76, 2.16, 31.08], [3.85, 0.01, 6.96], [1.93, 3.33, 8.45], [3.85, 4.44, 9.2], [3.85, 4.44, 11.55], [1.93, 5.55, 12.33], [1.92, 5.54, 14.68], [1.92, 3.33, 15.46], [1.92, 3.33, 17.82], [3.84, 4.43, 18.6], [3.84, 4.43, 20.95], [1.92, 5.54, 21.74], [1.92, 5.54, 24.09], [1.92, 3.33, 24.87], [1.92, 3.32, 27.22], [3.86, 4.38, 28.01], [3.94, 4.42, 30.37], [2.0, 5.51, 31.07], [1.93, 3.33, 6.96], [0.63, 1.11, 56.93], [-0.66, 3.33, 55.31], [1.91, 3.33, 53.37], [0.62, 1.11, 51.73], [-0.65, 3.33, 50.08], [5.75, 1.11, 48.17], [0.63, 1.11, 46.55], [-0.65, 3.33, 43.86], [1.9, 3.33, 42.25], [0.63, 1.11, 40.34], [-0.66, 3.33, 38.69], [5.75, 1.11, 37.01], [0.58, 1.17, 35.26], [-0.6, 3.19, 33.52], [4.47, 3.32, 56.93], [3.18, 5.55, 55.31], [-1.93, 5.54, 53.37], [4.46, 3.33, 51.73], [3.19, 5.54, 50.08], [1.91, 3.33, 48.17], [4.47, 3.32, 46.55], [3.19, 5.54, 43.86], [-1.94, 5.55, 42.25], [4.47, 3.33, 40.34], [3.18, 5.55, 38.69], [1.9, 3.32, 37.06], [4.44, 3.26, 35.27], [3.03, 5.56, 33.52], [0.63, 5.54, 56.93], [3.18, 1.12, 55.31], [5.75, 1.11, 53.37], [0.62, 5.55, 51.73], [3.19, 1.11, 50.08], [-1.93, 5.55, 48.17], [0.63, 5.54, 46.55], [3.19, 1.11, 43.86], [5.74, 1.11, 42.25], [0.63, 5.54, 40.34], [3.18, 1.11, 38.69], [-1.94, 5.54, 37.17], [0.69, 5.55, 35.26], [3.28, 1.23, 33.52]], "largest_force_eV_per_A": 0.023}, "spins_of_the_dangling_bonds": ["from a start with opposed spins, and in our DFT code's spheres, the 4 atoms with dangling bonds on Si's joining face keep 0.23 µB, of both signs, when it's bare, and next to none in the joined cell", "spin on the dangling bonds of its joining face lowers Si's bare slab by 0.21 J/m², once it's relaxed again", "starting the dangling bonds with spin lowers the joined cell by next to nothing"], "notes_on_the_results": {"warnings": ["Alone, the slab of Si isn't fully reconstructed, and only its spins keep states out of the depths of its gap. Its bare levels, the dipole and the work may therefore be far from a real surface's, and so may the line-up where the crystals hardly bond.", "Spin–orbit coupling may close or invert GeSb₂Te₄'s gap, so its edges may be out by a few tenths of an eV.", "The joined cell has next to no gap in r²SCAN, so the offsets depend on how the states there are filled.", "The dangling bonds' spins were started only in the collinear ways that the method names, on structures that were found without them. r²SCAN often favours magnetism too much, and the real face may have none.", "The comparison with measurements had no search of the whole zone, and took every spin–orbit shift from r²SCAN, so it doesn't test how the edges of GeSb₂Te₄ are found here."]}, "run_times": ["structure search with the learned potential PET-MAD and D3 (110 atoms): 178 s on 16 vCPUs (AMD EPYC).", "r²SCAN+rVV10 potentials and edges of a bulk crystal in our DFT code, 2 runs (2 to 7 atoms): 5 to 18 s each on 16 vCPUs (Intel Xeon).", "HSE06 band edges of a bulk crystal in our DFT code, 2 runs (2 to 7 atoms): 6 to 31 s each on 16 vCPUs (AMD EPYC, Intel Xeon).", "r²SCAN+rVV10 relaxation of a slab in our DFT code, 3 runs (42 to 110 atoms): 50 to 430 s each on 16 vCPUs (AMD EPYC).", "r²SCAN+rVV10 single point of a slab in our DFT code, 3 runs (42 to 110 atoms): 25 to 157 s each on 16 vCPUs (AMD EPYC).", "r²SCAN+rVV10 single point of a slab, from further starts of its spins, in our DFT code, 4 runs (68 to 110 atoms): 45 to 359 s each on 16 vCPUs (AMD EPYC).", "r²SCAN+rVV10 relaxation of a slab, from further starts of its spins, in our DFT code (68 atoms): 381 s on 16 vCPUs (Intel Xeon).", "HSE06 band edges of Si, at listed points and over the zone, in our DFT code (2 atoms): 7 s on 16 vCPUs (AMD EPYC).", "HSE06 band edges of GeSb₂Te₄, at listed points and over the zone, in our DFT code (7 atoms): 35 s on 16 vCPUs (Intel Xeon).", "HSE06 band edges of GeSb₂Te₄ over the zone, without and with spin–orbit coupling, each started from r²SCAN, in our DFT code (7 atoms): 131 s on 16 vCPUs (Intel Xeon)."]}